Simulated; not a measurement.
{"material": "P6₃/mmc Zr₃Al₃C₅(0001) on Cmc2₁ SrBi₂Ta₂O₉(100)", "family": "metals on semiconductors and insulators", "design": {"substrate": "SrBi2Ta2O9", "film": "Zr3Al3C5", "fit": 1}, "method": "One abrupt interface between two stoichiometric slabs in vacuum, at 0 K, with the film strained to the substrate. Indices are on the axes of each space group's standard setting. Each crystal was relaxed beforehand in r²SCAN+rVV10 in VASP. The learned potential PET-MAD ranked its faces and endings, and with D3 chose the arrangement, and but for magnetic metals and some other magnets set the film's thinning and inner displacements and each slab's far face, which DFT holds as they are. r²SCAN+rVV10 in our DFT code (PAW, 480 eV, dipole correction) relaxed up to 6 Å on each side of the interface, and the same atoms of each slab alone, for up to three pairs of endings. The values are those of the pair with the highest work of separation less the cost of its two cuts, which is the potential's less what the bare slabs gain in DFT. Band edges are those of the unstrained bulk crystals in HSE06, plus any spin–orbit shift from r²SCAN in VASP, lined up by the atoms' potentials in each slab's middle, and followed to the interface along any field there.", "check_against_measurements": {"summary": "The barriers were compared with published measurements on 249 pairs, whatever face was measured and with a pair's two barriers related by its measured gap, and were 0.45 eV off for electrons and 0.53 for holes (root mean square), with the largest misses on wide gaps. Their differences between two substrates under one metal beat predicting none, though for electrons only narrowly without the gaps of over 5 eV, but those between two metals on one substrate didn't: they were 0.44 eV off against 0.38, though 70% of those measured at 0.2 eV or more had the right sign. The works were compared with those of 62 pairs, mostly from liquid drops on ceramics or glass and then raised by 28% (the median by which the solid metals' calculated surface energies exceed their liquids' measured surface tensions), and were 0.76 J/m² too high on average, most of all on nitrides, SiC and diamond, and their differences were worse than predicting none (1.04 against 0.54 J/m²). The dipole is unchecked. Where two metals' barriers were calculated to differ by 0.65 eV or more, the measured difference was typically a third of that, so a ranking of metals is the calculation's, and may not hold in real contacts. The 25 electron barriers that were calculated at 0.6 eV or less, with 1.5 eV or more for holes, were 0.5 eV too low on average. About a fifth of the library was added after this comparison: most of its magnets, ordered alloys and semimetals, every crystal of over 24 atoms, and those with Pr, Nd or a noble gas. Eleven electron barriers with those metals, seven of them Cr's, were then 0.77 eV off, or 0.43 without Cr on BN, which was 2.2 eV too low. Three more were stopped unfinished.", "properties": {"electron barrier": {"bar": "missed, with an error in a change of substrate of 0.63 eV, against a bar of 0.40 and 1.31 for predicting no change", "least_change_taken_as_resolved": "0.65 eV"}, "hole barrier": {"bar": "missed, with an error in a change of substrate of 0.80 eV, against a bar of 0.40 and 1.71 for predicting no change", "least_change_taken_as_resolved": "0.8 eV"}}, "failed": {"a barrier's change between two metals on one substrate": "an error of 0.44 eV, against a bar of 0.40 and 0.38 for predicting no change", "work of separation": "an error in a change of 1.04 J/m², against a bar of 0.45 and 0.54 for predicting no change"}}, "known_limit": "Against measurements of liquid metals on crystals with a gap, this method's works of separation did worse than predicting no change. They are those of ideal, clean faces, and can be many times the measured ones, above all on diamond, SiC and nitrides. Our DFT code often warns that a k-mesh, which is shifted off Γ, lacks the crystal's symmetry. For 107 bulk crystals with that warning, the HSE06 gaps were within 0.1 eV of VASP's. Its effect on the slabs is untested.", "warnings": ["Only those faces of SrBi₂Ta₂O₉ that have small cells were tried, so it may have one of lower energy.", "Nothing tests how far the two crystals would react in time, or whether this interface could be grown. Other faces, endings or oxygen contents can give very different values."], "caution": "Some of these results are doubtful; see the notes after them.", "substrate": {"formula": "SrBi2Ta2O9", "space_group": "Cmc2_1", "lattice_lengths_A": [24.755, 5.533, 5.518], "face": "(100)", "cells_in_the_ending": 1, "outer_planes_before_relaxing": "O₂, Bi₂ at 1.3 Å, O₂ at 2.3 Å (the cut goes through a plane of O₄, and leaves it partly filled, with O₂)", "on_the_relaxed_bare_face": "each element's outermost atom lies at a depth of 0.0 Å for O, 1.1 Å for Bi, 4.2 Å for Ta and 6.3 Å for Sr", "hse06_gap_eV": 3.74, "r2scan_rvv10_gap_without_spin_orbit_coupling_eV": 2.9, "spin_orbit_coupling_included": true, "bare_ionisation_energy_eV": 8.6, "bare_electron_affinity_eV": 4.87}, "film": {"formula": "Zr3Al3C5", "space_group": "P6_3/mmc", "lattice_lengths_A": [3.344, 3.344, 27.586], "face": "(0001)", "cells_in_the_ending": 1, "outer_planes_before_relaxing": "Al, C at 0.7 Å, Zr at 2.3 Å", "on_the_relaxed_bare_face": "each element's outermost atom lies at a depth of 0.0 Å for Al, 0.6 Å for C and 2.3 Å for Zr", "note": "The lattice lengths are the unstrained crystal's, and the bare levels the strained film's.", "bare_work_function_eV": 3.33}, "fit": "10 cells of Zr₃Al₃C₅(0001) on 3 of SrBi₂Ta₂O₉(100), with [1-100] along [010], in 91.6 Å² and 278 atoms; the film is strained by −1.0% and −4.5% in the plane and +1.7% along its normal", "values": {"electron_barrier_eV": 0.38, "hole_barrier_eV": 3.36, "work_of_separation_J_per_m2": 3.18, "shortest_distance_across_A": 1.76, "interface_dipole_eV": -1.91}, "standard_errors": {}, "definitions": {"electron_barrier_eV": "The substrate's conduction edge less the Fermi level.", "hole_barrier_eV": "The Fermi level less the substrate's valence edge.", "work_of_separation_J_per_m2": "The energy to part the interface into two relaxed slabs, with the film still strained.", "shortest_distance_across_A": "The shortest distance between an atom of the substrate and one of the film.", "interface_dipole_eV": "How far joining raises the film's levels against the substrate's, from where a common vacuum level puts them."}, "search": ["the learned potential PET-MAD, with D3's dispersion, relaxed 32 placings of 2 pairs of endings, and has a work of separation of 3.00 J/m² for this one", "SrBi₂Ta₂O₉ ends, before relaxing and in one cell of its face, in O₂, Bi₂ at 1.3 Å, O₂ at 2.3 Å (the cut goes through a plane of O₄, and leaves it partly filled, with O₂)", "Zr₃Al₃C₅ ends, before relaxing and in one cell of its face, in Al, C at 0.7 Å, Zr at 2.3 Å"], "other_endings": [], "bonding": "shortest distance across 1.76 Å (Al–O, the film's atom first); contacts within 1.17 times their covalent radii and 0.7 Å of both atoms' shortest: Al–O 6.6 per nm² at 1.76–1.80 Å, Al–Bi 3.3 per nm² at 2.91–3.05 Å", "structure": {"cell_A": [[0.0, 5.533, 0.0], [-16.554, 0.0, 0.0], [0.0, 0.0, 53.76]], "symbols": "O O Bi Bi O O Ta Ta O O O O Sr Sr O O O O O O Ta Ta O O Bi Bi O O O O Bi Bi O O Ta Ta O O O O Sr Sr O O O O Ta Ta O O O O Bi Bi O O O O Bi Bi O O Ta Ta O O O O Sr Sr O O O O O O Ta Ta O O Bi Bi O O O O Bi Bi O O Ta Ta O O O O Sr Sr O O O O Ta Ta O O O O Bi Bi O O O O Bi Bi O O Ta Ta O O O O Sr Sr O O O O O O Ta Ta O O Bi Bi O O O O Bi Bi O O Ta Ta O O O O Sr Sr O O O O Ta Ta O O O O Bi Bi O O Al C Al C Zr C Zr C Zr C Al Al C Al C Zr C Zr C Zr C Al Al C Al C Zr C Zr C Zr C Al Al C Al C Zr C Zr C Zr C Al Al C Al C Zr C Zr C Zr C Al Al C Al C Zr C Zr C Zr C Al Al C Al C Zr C Zr C Zr C Al Al C Al C Zr C Zr C Zr C Al Al C Al C Zr C Zr C Zr C Al Al C Al C Zr C Zr C Zr C Al", "substrate_atoms": 168, "positions_from_the_learned_potential_A": [[-9.64, 0.34, 7.41], [-6.88, 5.21, 7.41], [-5.74, 0.95, 8.52], [-8.5, 4.6, 8.51], [-8.16, 0.78, 9.82], [-10.92, 4.76, 9.82], [-8.2, 1.35, 11.63], [-10.96, 4.18, 11.62], [-6.74, 2.71, 11.56], [-9.5, 2.82, 11.57], [-9.59, 0.04, 12.08], [-6.83, 5.49, 12.08], [-8.24, 4.14, 13.7], [-11.0, 1.39, 13.7], [-10.9, 3.92, 13.7], [-8.15, 1.61, 13.7], [-6.87, 5.45, 15.41], [-9.63, 0.08, 15.41], [-9.43, 2.88, 15.8], [-6.67, 2.65, 15.8], [-10.96, 4.16, 15.8], [-8.2, 1.37, 15.8], [-10.88, 4.5, 17.65], [-8.12, 1.03, 17.65], [-8.49, 4.32, 18.65], [-5.73, 1.22, 18.65], [-9.74, 2.82, 19.86], [-6.98, 2.71, 19.86], [-6.98, 5.48, 19.92], [-9.74, 0.05, 19.92], [-5.73, 3.98, 21.13], [-8.49, 1.55, 21.13], [-8.12, 3.8, 22.13], [-10.88, 1.73, 22.13], [-8.2, 4.14, 23.98], [-10.96, 1.39, 23.98], [-6.67, 5.42, 23.98], [-9.43, 0.12, 23.98], [-9.63, 2.85, 24.37], [-6.87, 2.68, 24.37], [-8.24, 1.37, 26.08], [-11.0, 4.16, 26.08], [-10.9, 1.16, 26.08], [-8.15, 4.38, 26.08], [-6.82, 2.72, 27.73], [-9.6, 2.79, 27.9], [-10.96, 1.33, 28.22], [-8.2, 4.11, 28.19], [-9.5, 0.02, 28.18], [-6.73, 5.48, 28.05], [-11.03, 1.47, 30.08], [-7.82, 3.95, 30.02], [-8.88, 1.34, 31.41], [-5.83, 3.51, 31.03], [-7.15, 2.55, 32.36], [-10.27, 2.72, 32.38], [-4.12, 0.34, 7.41], [-1.36, 5.21, 7.41], [-0.22, 0.95, 8.52], [-2.98, 4.6, 8.51], [-2.65, 0.78, 9.82], [-5.4, 4.76, 9.82], [-2.68, 1.35, 11.63], [-5.44, 4.18, 11.62], [-1.22, 2.71, 11.56], [-3.99, 2.82, 11.57], [-4.07, 0.04, 12.08], [-1.31, 5.49, 12.08], [-2.73, 4.14, 13.7], [-5.48, 1.39, 13.7], [-5.39, 3.92, 13.7], [-2.63, 1.61, 13.7], [-1.35, 5.45, 15.41], [-4.11, 0.08, 15.41], [-3.91, 2.88, 15.8], [-1.15, 2.65, 15.8], [-5.44, 4.16, 15.8], [-2.69, 1.37, 15.8], [-5.37, 4.5, 17.65], [-2.61, 1.03, 17.65], [-2.97, 4.32, 18.65], [-0.21, 1.22, 18.65], [-4.22, 2.82, 19.86], [-1.46, 2.71, 19.86], [-1.46, 5.48, 19.92], [-4.22, 0.05, 19.92], [-0.21, 3.98, 21.13], [-2.97, 1.55, 21.13], [-2.61, 3.8, 22.13], [-5.37, 1.73, 22.13], [-2.69, 4.14, 23.98], [-5.44, 1.39, 23.98], [-1.15, 5.42, 23.98], [-3.91, 0.12, 23.98], [-4.11, 2.85, 24.37], [-1.35, 2.68, 24.37], [-2.73, 1.37, 26.08], [-5.48, 4.16, 26.08], [-5.39, 1.16, 26.08], [-2.63, 4.38, 26.08], [-1.31, 2.75, 27.76], [-4.07, 2.81, 27.88], [-5.48, 1.36, 28.14], [-2.69, 4.14, 28.15], [-3.98, 0.05, 28.2], [-1.22, 5.5, 28.08], [-5.6, 1.69, 30.03], [-2.28, 3.99, 30.03], [-2.56, 1.24, 31.46], [-0.22, 3.78, 30.65], [-0.94, 2.65, 32.29], [-4.06, 2.54, 32.33], [-15.16, 0.34, 7.41], [-12.4, 5.21, 7.41], [-11.26, 0.95, 8.52], [-14.02, 4.6, 8.51], [-13.68, 0.78, 9.82], [-16.44, 4.76, 9.82], [-13.72, 1.35, 11.63], [-16.48, 4.18, 11.62], [-12.26, 2.71, 11.56], [-15.02, 2.82, 11.57], [-15.11, 0.04, 12.08], [-12.35, 5.49, 12.08], [-13.76, 4.14, 13.7], [-16.52, 1.39, 13.7], [-16.42, 3.92, 13.7], [-13.66, 1.61, 13.7], [-12.38, 5.45, 15.41], [-15.14, 0.08, 15.41], [-14.95, 2.88, 15.8], [-12.19, 2.65, 15.8], [-16.48, 4.16, 15.8], [-13.72, 1.37, 15.8], [-16.4, 4.5, 17.65], [-13.64, 1.03, 17.65], [-14.01, 4.32, 18.65], [-11.25, 1.22, 18.65], [-15.26, 2.82, 19.86], [-12.5, 2.71, 19.86], [-12.5, 5.48, 19.92], [-15.26, 0.05, 19.92], [-11.25, 3.98, 21.13], [-14.01, 1.55, 21.13], [-13.64, 3.8, 22.13], [-16.4, 1.73, 22.13], [-13.72, 4.14, 23.98], [-16.48, 1.39, 23.98], [-12.19, 5.42, 23.98], [-14.95, 0.12, 23.98], [-15.14, 2.85, 24.37], [-12.38, 2.68, 24.37], [-13.76, 1.37, 26.08], [-16.52, 4.16, 26.08], [-16.42, 1.16, 26.08], [-13.66, 4.38, 26.08], [-12.37, 2.71, 27.91], [-15.13, 2.83, 27.73], [-16.48, 1.38, 28.08], [-13.74, 4.13, 28.13], [-15.03, 0.08, 28.1], [-12.26, 5.43, 28.1], [-16.43, 1.76, 29.99], [-13.95, 4.03, 30.03], [-14.13, 0.7, 31.33], [-11.88, 3.52, 31.04], [-12.38, 5.3, 32.34], [-13.34, 2.56, 32.33], [-8.82, 3.65, 46.35], [-10.47, 4.54, 46.1], [-10.47, 4.56, 44.13], [-8.81, 3.64, 43.23], [-8.81, 5.48, 41.79], [-10.47, 4.57, 40.51], [-8.82, 3.66, 39.1], [-8.81, 5.51, 37.72], [-10.47, 4.6, 36.39], [-8.79, 3.68, 34.89], [-8.83, 0.0, 34.04], [-12.13, 3.65, 46.35], [-13.78, 4.54, 46.1], [-13.78, 4.56, 44.13], [-12.12, 3.64, 43.23], [-12.12, 5.48, 41.79], [-13.78, 4.57, 40.51], [-12.13, 3.66, 39.09], [-12.13, 5.5, 37.7], [-13.78, 4.6, 36.36], [-12.09, 3.66, 34.91], [-12.12, 5.5, 34.07], [-10.47, 0.89, 46.35], [-12.13, 1.78, 46.1], [-12.12, 1.79, 44.13], [-10.47, 0.88, 43.23], [-10.47, 2.71, 41.79], [-12.12, 1.8, 40.51], [-10.47, 0.89, 39.1], [-10.47, 2.74, 37.71], [-12.13, 1.83, 36.39], [-10.48, 0.89, 34.9], [-10.44, 2.75, 34.12], [-15.44, 3.65, 46.35], [-0.54, 4.54, 46.1], [-0.53, 4.56, 44.13], [-15.43, 3.64, 43.23], [-15.43, 5.48, 41.79], [-0.54, 4.57, 40.51], [-15.44, 3.66, 39.08], [-15.44, 5.51, 37.68], [-0.54, 4.61, 36.33], [-15.42, 3.65, 34.72], [-15.4, 0.01, 33.99], [-13.78, 0.89, 46.35], [-15.44, 1.78, 46.1], [-15.43, 1.79, 44.13], [-13.78, 0.88, 43.23], [-13.78, 2.71, 41.79], [-15.43, 1.8, 40.51], [-13.79, 0.89, 39.09], [-13.79, 2.74, 37.69], [-15.43, 1.83, 36.34], [-13.77, 0.9, 34.9], [-13.71, 2.75, 34.05], [-2.19, 3.65, 46.35], [-3.85, 4.54, 46.1], [-3.84, 4.56, 44.13], [-2.19, 3.64, 43.23], [-2.19, 5.48, 41.79], [-3.85, 4.57, 40.51], [-2.18, 3.66, 39.09], [-2.18, 5.51, 37.69], [-3.84, 4.61, 36.4], [-2.22, 3.67, 34.84], [-2.22, 5.53, 34.02], [-0.54, 0.89, 46.35], [-2.19, 1.78, 46.1], [-2.19, 1.79, 44.13], [-0.53, 0.88, 43.23], [-0.54, 2.71, 41.79], [-2.19, 1.8, 40.51], [-0.53, 0.89, 39.08], [-0.53, 2.75, 37.67], [-2.2, 1.84, 36.36], [-0.53, 0.9, 34.84], [-0.57, 2.74, 34.02], [-5.5, 3.65, 46.35], [-7.16, 4.54, 46.1], [-7.16, 4.56, 44.13], [-5.5, 3.64, 43.23], [-5.5, 5.48, 41.79], [-7.16, 4.57, 40.51], [-5.5, 3.66, 39.1], [-5.5, 5.51, 37.73], [-7.17, 4.61, 36.41], [-5.52, 3.68, 34.84], [-5.51, 0.01, 34.2], [-3.85, 0.89, 46.35], [-5.5, 1.78, 46.1], [-5.5, 1.79, 44.13], [-3.85, 0.88, 43.23], [-3.85, 2.71, 41.79], [-5.5, 1.8, 40.51], [-3.84, 0.89, 39.1], [-3.84, 2.74, 37.71], [-5.5, 1.84, 36.42], [-3.87, 0.91, 34.92], [-3.89, 2.75, 34.07], [-7.16, 0.89, 46.35], [-8.82, 1.78, 46.1], [-8.81, 1.79, 44.13], [-7.16, 0.88, 43.23], [-7.16, 2.71, 41.79], [-8.81, 1.8, 40.51], [-7.16, 0.89, 39.11], [-7.16, 2.74, 37.72], [-8.82, 1.83, 36.4], [-7.15, 0.9, 34.91], [-7.16, 2.75, 34.11]], "relaxed_positions_A": [[-9.64, 0.34, 7.41], [-6.88, 5.21, 7.41], [-5.74, 0.95, 8.52], [-8.5, 4.6, 8.51], [-8.16, 0.78, 9.82], [-10.92, 4.76, 9.82], [-8.2, 1.35, 11.63], [-10.96, 4.18, 11.62], [-6.74, 2.71, 11.56], [-9.5, 2.82, 11.57], [-9.59, 0.04, 12.08], [-6.83, 5.49, 12.08], [-8.24, 4.14, 13.7], [-11.0, 1.39, 13.7], [-10.9, 3.92, 13.7], [-8.15, 1.61, 13.7], [-6.87, 5.45, 15.41], [-9.63, 0.08, 15.41], [-9.43, 2.88, 15.8], [-6.67, 2.65, 15.8], [-10.96, 4.16, 15.8], [-8.2, 1.37, 15.8], [-10.88, 4.5, 17.65], [-8.12, 1.03, 17.65], [-8.49, 4.32, 18.65], [-5.73, 1.22, 18.65], [-9.74, 2.82, 19.86], [-6.98, 2.71, 19.86], [-6.98, 5.48, 19.92], [-9.74, 0.05, 19.92], [-5.73, 3.98, 21.13], [-8.49, 1.55, 21.13], [-8.12, 3.8, 22.13], [-10.88, 1.73, 22.13], [-8.2, 4.14, 23.98], [-10.96, 1.39, 23.98], [-6.67, 5.42, 23.98], [-9.43, 0.12, 23.98], [-9.63, 2.85, 24.37], [-6.87, 2.68, 24.37], [-8.24, 1.37, 26.08], [-11.0, 4.16, 26.08], [-10.9, 1.16, 26.08], [-8.15, 4.38, 26.08], [-6.83, 2.72, 27.75], [-9.6, 2.8, 27.9], [-10.96, 1.34, 28.23], [-8.19, 4.12, 28.22], [-9.49, 0.03, 28.17], [-6.72, 5.47, 28.05], [-11.07, 1.48, 30.08], [-7.85, 3.99, 30.05], [-8.8, 1.29, 31.45], [-5.82, 3.57, 31.1], [-7.15, 2.55, 32.38], [-10.22, 2.71, 32.4], [-4.12, 0.34, 7.41], [-1.36, 5.21, 7.41], [-0.22, 0.95, 8.52], [-2.98, 4.6, 8.51], [-2.65, 0.78, 9.82], [-5.4, 4.76, 9.82], [-2.68, 1.35, 11.63], [-5.44, 4.18, 11.62], [-1.22, 2.71, 11.56], [-3.99, 2.82, 11.57], [-4.07, 0.04, 12.08], [-1.31, 5.49, 12.08], [-2.73, 4.14, 13.7], [-5.48, 1.39, 13.7], [-5.39, 3.92, 13.7], [-2.63, 1.61, 13.7], [-1.35, 5.45, 15.41], [-4.11, 0.08, 15.41], [-3.91, 2.88, 15.8], [-1.15, 2.65, 15.8], [-5.44, 4.16, 15.8], [-2.69, 1.37, 15.8], [-5.37, 4.5, 17.65], [-2.61, 1.03, 17.65], [-2.97, 4.32, 18.65], [-0.21, 1.22, 18.65], [-4.22, 2.82, 19.86], [-1.46, 2.71, 19.86], [-1.46, 5.48, 19.92], [-4.22, 0.05, 19.92], [-0.21, 3.98, 21.13], [-2.97, 1.55, 21.13], [-2.61, 3.8, 22.13], [-5.37, 1.73, 22.13], [-2.69, 4.14, 23.98], [-5.44, 1.39, 23.98], [-1.15, 5.42, 23.98], [-3.91, 0.12, 23.98], [-4.11, 2.85, 24.37], [-1.35, 2.68, 24.37], [-2.73, 1.37, 26.08], [-5.48, 4.16, 26.08], [-5.39, 1.16, 26.08], [-2.63, 4.38, 26.08], [-1.31, 2.74, 27.73], [-4.07, 2.81, 27.87], [-5.48, 1.37, 28.18], [-2.69, 4.14, 28.15], [-3.98, 0.04, 28.19], [-1.21, 5.49, 28.08], [-5.58, 1.7, 30.04], [-2.27, 3.95, 30.02], [-2.61, 1.23, 31.49], [-0.24, 3.77, 30.7], [-0.96, 2.63, 32.31], [-4.03, 2.6, 32.36], [-15.16, 0.34, 7.41], [-12.4, 5.21, 7.41], [-11.26, 0.95, 8.52], [-14.02, 4.6, 8.51], [-13.68, 0.78, 9.82], [-16.44, 4.76, 9.82], [-13.72, 1.35, 11.63], [-16.48, 4.18, 11.62], [-12.26, 2.71, 11.56], [-15.02, 2.82, 11.57], [-15.11, 0.04, 12.08], [-12.35, 5.49, 12.08], [-13.76, 4.14, 13.7], [-16.52, 1.39, 13.7], [-16.42, 3.92, 13.7], [-13.66, 1.61, 13.7], [-12.38, 5.45, 15.41], [-15.14, 0.08, 15.41], [-14.95, 2.88, 15.8], [-12.19, 2.65, 15.8], [-16.48, 4.16, 15.8], [-13.72, 1.37, 15.8], [-16.4, 4.5, 17.65], [-13.64, 1.03, 17.65], [-14.01, 4.32, 18.65], [-11.25, 1.22, 18.65], [-15.26, 2.82, 19.86], [-12.5, 2.71, 19.86], [-12.5, 5.48, 19.92], [-15.26, 0.05, 19.92], [-11.25, 3.98, 21.13], [-14.01, 1.55, 21.13], [-13.64, 3.8, 22.13], [-16.4, 1.73, 22.13], [-13.72, 4.14, 23.98], [-16.48, 1.39, 23.98], [-12.19, 5.42, 23.98], [-14.95, 0.12, 23.98], [-15.14, 2.85, 24.37], [-12.38, 2.68, 24.37], [-13.76, 1.37, 26.08], [-16.52, 4.16, 26.08], [-16.42, 1.16, 26.08], [-13.66, 4.38, 26.08], [-12.37, 2.71, 27.88], [-15.13, 2.82, 27.73], [-16.48, 1.38, 28.09], [-13.73, 4.12, 28.15], [-15.03, 0.07, 28.11], [-12.26, 5.42, 28.09], [-16.45, 1.81, 29.98], [-13.92, 4.0, 30.03], [-14.12, 0.69, 31.37], [-11.81, 3.51, 31.09], [-12.36, 5.31, 32.36], [-13.31, 2.54, 32.34], [-8.82, 3.65, 46.37], [-10.47, 4.54, 46.12], [-10.47, 4.55, 44.15], [-8.81, 3.64, 43.25], [-8.81, 5.48, 41.81], [-10.47, 4.57, 40.53], [-8.81, 3.64, 39.13], [-8.81, 5.5, 37.74], [-10.46, 4.59, 36.42], [-8.79, 3.66, 34.93], [-8.82, -0.02, 34.09], [-12.13, 3.65, 46.37], [-13.78, 4.54, 46.12], [-13.78, 4.55, 44.15], [-12.12, 3.64, 43.25], [-12.12, 5.48, 41.81], [-13.78, 4.57, 40.53], [-12.13, 3.65, 39.12], [-12.13, 5.49, 37.73], [-13.77, 4.6, 36.39], [-12.09, 3.65, 34.94], [-12.12, 5.49, 34.11], [-10.47, 0.88, 46.37], [-12.13, 1.78, 46.12], [-12.12, 1.79, 44.15], [-10.47, 0.87, 43.25], [-10.47, 2.71, 41.81], [-12.12, 1.8, 40.53], [-10.47, 0.88, 39.12], [-10.47, 2.73, 37.74], [-12.12, 1.82, 36.42], [-10.48, 0.87, 34.93], [-10.43, 2.72, 34.15], [-15.44, 3.65, 46.37], [-0.54, 4.54, 46.12], [-0.53, 4.55, 44.15], [-15.43, 3.64, 43.25], [-15.43, 5.48, 41.81], [-0.54, 4.57, 40.53], [-15.44, 3.65, 39.1], [-15.44, 5.5, 37.7], [-0.54, 4.59, 36.38], [-15.43, 3.63, 34.76], [-15.4, -0.0, 34.05], [-13.78, 0.88, 46.37], [-15.44, 1.78, 46.12], [-15.43, 1.79, 44.15], [-13.78, 0.87, 43.25], [-13.78, 2.71, 41.81], [-15.43, 1.8, 40.53], [-13.78, 0.88, 39.12], [-13.78, 2.73, 37.72], [-15.43, 1.82, 36.39], [-13.76, 0.89, 34.92], [-13.7, 2.73, 34.08], [-2.19, 3.65, 46.37], [-3.85, 4.54, 46.12], [-3.84, 4.55, 44.15], [-2.19, 3.64, 43.25], [-2.19, 5.48, 41.81], [-3.85, 4.57, 40.53], [-2.19, 3.65, 39.11], [-2.18, 5.5, 37.72], [-3.84, 4.59, 36.42], [-2.22, 3.66, 34.89], [-2.23, 5.52, 34.09], [-0.54, 0.88, 46.37], [-2.19, 1.78, 46.12], [-2.19, 1.79, 44.15], [-0.53, 0.87, 43.25], [-0.53, 2.71, 41.81], [-2.19, 1.8, 40.53], [-0.53, 0.88, 39.11], [-0.53, 2.73, 37.71], [-2.19, 1.82, 36.4], [-0.53, 0.88, 34.87], [-0.58, 2.72, 34.07], [-5.5, 3.65, 46.37], [-7.16, 4.54, 46.12], [-7.16, 4.55, 44.15], [-5.5, 3.64, 43.25], [-5.5, 5.48, 41.81], [-7.16, 4.57, 40.53], [-5.5, 3.64, 39.13], [-5.5, 5.5, 37.75], [-7.17, 4.59, 36.44], [-5.52, 3.66, 34.91], [-5.52, -0.03, 34.17], [-3.85, 0.88, 46.37], [-5.5, 1.78, 46.12], [-5.5, 1.79, 44.15], [-3.84, 0.87, 43.25], [-3.85, 2.71, 41.81], [-5.5, 1.8, 40.53], [-3.84, 0.88, 39.13], [-3.84, 2.73, 37.74], [-5.5, 1.82, 36.45], [-3.88, 0.89, 34.94], [-3.89, 2.74, 34.11], [-7.16, 0.88, 46.37], [-8.81, 1.78, 46.12], [-8.81, 1.79, 44.15], [-7.16, 0.87, 43.25], [-7.16, 2.71, 41.81], [-8.81, 1.8, 40.53], [-7.16, 0.88, 39.13], [-7.16, 2.73, 37.75], [-8.81, 1.81, 36.42], [-7.15, 0.88, 34.95], [-7.16, 2.73, 34.15]], "largest_force_eV_per_A": 0.043}, "notes_on_the_results": {"warnings": ["SrBi₂Ta₂O₉'s bare levels, and so the dipole, are those of its partly filled plane, and may be far from a real surface's. So may the line-up, where the crystals hardly bond.", "Zr₃Al₃C₅ has few states at its Fermi level, which its faces, strain or doping can therefore move, and it's calculated without spin–orbit coupling.", "The joined cell has rearranged, moving an atom of O in SrBi₂Ta₂O₉ by 2.9 Å, and another search could end elsewhere."]}, "run_times": ["structure search with the learned potential PET-MAD and D3 (278 atoms): 898 s on 16 vCPUs (AMD EPYC).", "r²SCAN+rVV10 potentials and edges of a bulk crystal in our DFT code (28 atoms): 16 s on 16 vCPUs (AMD EPYC).", "HSE06 band edges of a bulk crystal in our DFT code (28 atoms): 33 s on 60 vCPUs (AMD EPYC).", "r²SCAN+rVV10 relaxation of a slab in our DFT code, 3 runs (110 to 278 atoms): 178 to 3,573 s each on 16 vCPUs (Intel Xeon).", "r²SCAN+rVV10 single point of a slab in our DFT code (278 atoms): 456 s on 60 vCPUs (AMD EPYC).", "r²SCAN+rVV10 single point of a slab in our DFT code, 2 runs (110 to 168 atoms): 170 to 267 s each on 16 vCPUs (AMD EPYC, Intel Xeon)."]}